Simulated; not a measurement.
{"formula": "Y3NiSn7", "space_group": "Amm2", "property": "Bader charges", "method": {"name": "r²SCAN, with Bader's analysis of the density", "program": "our DFT code", "known_error": "In our tests on over 100 crystals, our DFT code's and VASP's mean charges of an element differed by 0.01 e in the median, and by about 0.3 e at most, in perchlorates, where our DFT code's match a calculation with all the electrons."}, "notes": ["Sites are numbered by element in the order of the structure's list, and are given only where an element's atoms differ by 0.05 e or more.", "A Bader charge is not an oxidation state: in a salt it's usually smaller, and in an alloy it also counts how the atoms share the space.", "Our own script averages the atoms' charges, and gives any maximum of the density on a bond between two like atoms of a non-metal or metalloid to those atoms.", "Electrons between the atoms, as in an electride, count as an atom's unless the density has a maximum there.", "The values leave out spin–orbit coupling."], "structure": {"cell": {"a": 4.49, "b": 4.466, "c": 26.874}, "sites": [["Y", "2a", 0, 0, 0], ["Y", "2a", 0, 0, 0.372], ["Y", "2b", 0.5, 0, 0.6861], ["Ni", "2b", 0.5, 0, 0.5559], ["Sn", "2a", 0, 0, 0.1877], ["Sn", "2a", 0, 0, 0.5961], ["Sn", "2a", 0, 0, 0.7811], ["Sn", "2b", 0.5, 0, 0.0961], ["Sn", "2b", 0.5, 0, 0.2815], ["Sn", "2b", 0.5, 0, 0.4646], ["Sn", "2b", 0.5, 0, 0.8945]], "relaxed_in": "r²SCAN", "starting_structure": "a guess, made by putting other elements into another crystal's structure, and relaxing or resizing it with learned potentials"}, "values": {"mean_charges_e": {"Y": 1.57, "Ni": -0.66, "Sn": -0.58}, "charges_of_unlike_sites_e": {"Y1": 1.63, "Y2": 1.55, "Y3": 1.53, "Sn1": -0.55, "Sn2": -0.31, "Sn3": -0.5, "Sn4": -0.3, "Sn5": -0.52, "Sn6": -1.0, "Sn7": -0.88}, "mean_basin_volumes_Å3": {"Y": 17.4, "Ni": 16.1, "Sn": 28.7}}, "ground_state": {"method": "r²SCAN", "program": "our DFT code", "energy_above_hull_meV_per_atom": 43, "magnetic_order": "none"}, "run_times": {"this_property": ["Our DFT code, r²SCAN single point with Bader charges (11 atoms, 432 k-points): 28 s on 16 vCPUs (AMD EPYC)."]}}